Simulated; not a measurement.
{"what": "One Ar atom of 25 eV hits bare amorphous InGaZnO₄, along the normal, as an ion from a plasma would", "aimed_at": "point 2 of an evenly scattered sequence", "series": "Other records change one of the energy, the projectile, the angle, the aim and the surface.", "method": "Born–Oppenheimer dynamics on r²SCAN forces from plane-wave PAW DFT in VASP, at a cutoff of 400 eV, with the PAW files O_GW_new, Zn_GW, In_d_GW, Ga_d_GW, H_GW and Ar_GW, the Γ point, Gaussian smearing of 0.08 eV and no dipole correction. Our script moved the atoms by velocity Verlet, with a varying time step. The slab was relaxed in r²SCAN, to forces of 0.04 eV/Å, and starts at rest, with no thermal or zero-point motion. The Ar arrives as a neutral atom with 25 eV far from the surface, and stands for an ion that has been neutralised on its way in. The atoms at the slab's back are on weak springs, with friction and a mass of at least 16 daltons, so that they take up the shock as a deep solid would. Atoms over 6.1 Å to the side of the first contact have a weaker friction, which takes up what would have spread sideways, unless the projectile has touched them or they're off their sites. Spin-polarised states are tried as atoms come loose. They're also tried every 70 steps while a bond is broken. If a trial's state is lower, and the atom or group that gains the moment is loose, that gets the difference back as motion, having been pulled back by too high a state. Otherwise the difference is lost. Whatever comes clear of the slab is taken out of the cell, and its energy is corrected for the rest of its way by calculating it and the slab apart. The run ends 60 fs after the last atom had 1 eV or was on its way out, or at a limit of time or steps. It goes on for up to 510 fs after the hardest collision while a halogen, or a projectile heavier than He, is driven in and most of the energy is potential, since it may then rebound. If a bond has changed, an atom other than H is over 2 Å from its place, or the slab has gained or lost an atom, it's then relaxed with its back held, which is a sudden quench.", "surface": "The slab was cut from a glass that the learned potential PET-MAD-S 1.6 quenched from the melt, and that r²SCAN+rVV10 relaxed to zero stress. Its lower part is held, and carries three split water molecules. That potential placed the water, and annealed the slab, and r²SCAN+rVV10 then chose among several forms. This is one patch of 1.2 nm² of one glass, whose sites differ from each other and from other patches'. For this impact it was repeated sideways, to 2 times the area. The cell is Ga₂₄In₂₄Zn₂₄O₁₀₂H₁₂, over 233 Å², and 11.4 Å thick. Here only 40 atoms count as its back, and the rest are free.", "known_errors": "This is one trajectory, and no yield or mean. The first collision changes smoothly with the aim and the energy, but what leaves and what damage stays can change wholly with a shift of a few tenths of an Å, as a real surface's vibrations would bring. The surface is undamaged, where one under a plasma is soon disordered. The electrons stay in their ground state, so an ion's neutralisation energy and any heating of the electrons are left out. Along the part of its path that lies no more than 1 Å outside the slab, Lindhard and Scharff's formula puts the projectile's loss to them at 3.2 eV (13% of its energy), which is only a rough guide for so slow an atom. The usual cells' sizes and frictions were tested with the learned potential NEP89 and a ZBL repulsion, on 780 impacts of Ar at 25 to 75 eV on 13 surfaces, against cells of about 800 to 1,500 atoms, which for the amorphous ones were wider but no deeper. The projectile's fate was the same in 97%, and the energy that it kept differed by a mean 0.4% of the impact's. Where either cell lost an atom off its top, both lost as many in about 70%. The counts of broken bonds differed by 28% of their mean. This sort of impact hasn't been checked against measurements.", "depths": "Depths count down from the host's top, which is the highest atom of its own elements in the slab at rest, outside any loose molecule, and are negative above that. Bonds are judged by distance.", "first_atoms_near_the_line_of_flight_in_r²SCAN": [{"atom": "Ga", "depth_Å": 1.89, "off_the_line_by_Å": 1.57, "bonded_to": "4 O", "its_shortest_bond_Å": 1.83, "Bader_charge_e": 1.82}, {"atom": "O", "depth_Å": 2.21, "off_the_line_by_Å": 1.76, "bonded_to": "1 Ga, 1 In and 1 Zn", "its_shortest_bond_Å": 1.84, "Bader_charge_e": -1.24}, {"atom": "O", "depth_Å": 3.2, "off_the_line_by_Å": 1.53, "bonded_to": "2 Ga and 1 Zn", "its_shortest_bond_Å": 1.87, "Bader_charge_e": -1.27}, {"atom": "O", "depth_Å": 5.46, "off_the_line_by_Å": 1.33, "bonded_to": "3 In", "its_shortest_bond_Å": 2.01, "Bader_charge_e": -1.26}], "outcome_in_r²SCAN": "The Ar hasn't left by the end, when it's 4.2 Å beneath the host's top, with 0.3 eV of kinetic energy. Once relaxed it lies 4.7 Å beneath the host's top, 2.73 Å from the nearest O. Nothing leaves within 280 fs. Once relaxed, atoms of the slab that have moved by over 1 Å: none. The furthest move is 0.72 Å. Bonds between its remaining atoms that are broken: 2 Zn–O. New ones: 1 Zn–O (2.30 Å).", "the_trajectory_in_r²SCAN": {"fs": 280, "steps": 126, "the_projectile's_greatest_depth_Å": 5.67, "its_closest_approaches_Å": {"Ga": 1.82, "In": 2.45, "O": 1.88, "Zn": 2.13}, "greatest_kinetic_energy_of_one_of_the_slab's_atoms_eV": {"O": {"in_the_trajectory": 4.3, "from_a_head-on_collision_of_two_free_atoms": 20.42}, "In": {"in_the_trajectory": 0.34, "from_a_head-on_collision_of_two_free_atoms": 19.15}, "Ga": {"in_the_trajectory": 2.03, "from_a_head-on_collision_of_two_free_atoms": 23.16}, "Zn": {"in_the_trajectory": 0.74, "from_a_head-on_collision_of_two_free_atoms": 23.54}}, "where_the_energy_is_at_the_end_eV": {"the_motion_of_all_that_left": 0.0, "the_motion_of_all_that_stayed": 8.15, "potential_energy": 12.07, "taken_up_by_friction": 4.29, "lost_by_the_total's_error": 0.48}, "some_steps": {"columns": ["fs", "the projectile's depth, Å", "its kinetic energy, eV", "its nearest atom, Å", "the slab's kinetic energy, eV", "the potential energy, eV"], "rows": [[1.2, -1.72, 25.02, "O 3.35", 0.0, -0.02], [7.1, -1.07, 24.98, "O 2.98", 0.0, -0.01], [13.0, -0.42, 24.81, "O 2.72", 0.0, 0.12], [19.0, 0.23, 24.18, "Ga 2.29", 0.02, 0.71], [25.1, 0.87, 21.71, "Ga 1.91", 0.14, 3.04], [30.3, 1.38, 18.94, "Ga 1.82", 0.82, 5.12], [31.7, 1.5, 18.63, "Ga 1.84", 1.1, 5.13], [38.5, 2.09, 18.69, "Ga 2.17", 2.01, 4.11], [60.5, 3.66, 9.91, "O 1.90", 5.63, 9.21], [100.4, 5.16, 4.3, "O 2.44", 8.11, 12.04], [155.4, 5.67, 0.23, "Zn 2.42", 8.86, 14.21], [255.9, 4.49, 0.74, "O 2.53", 8.09, 12.03]]}}, "the_hardest_collision": {"about": "The step with the greatest force on the projectile, before anything had left. Its potential energy counts from the slab at rest and the projectile far away, and is a single point in each method on r²SCAN's structures.", "fs": 30.3, "depth_Å": 1.38, "nearest_atom": "Ga", "distance_Å": 1.82, "r²SCAN_force_eV_per_Å": 17.2, "the_projectile's_kinetic_energy_eV": 18.94, "potential_energy_eV": {"r²SCAN": 5.12, "r²SCAN+rVV10": 4.93, "PBEsol": 4.83, "RPBE": 5.9}, "the_methods'_spread": "1.07 eV, which is 4% of the impact's energy"}, "afterwards": {"about": "The slab was relaxed in r²SCAN to forces of 0.07 eV/Å, which can leave a few tenths of an eV of strain. The lasting energy is that of this slab over the untouched slab's and the free projectile's. The other methods' are single points on r²SCAN's structures.", "lasting_energy_eV (negative is downhill)": {"r²SCAN": 1.92, "r²SCAN+rVV10": 1.69, "PBEsol": 1.83, "RPBE": 2.31}, "methods_on_its_sign": "they agree", "the_projectile's_place": "-0.94 -0.22 -4.74"}, "starting_structure": {"about": "36 atoms at and beneath the first contact, relaxed in r²SCAN. All places are in Cartesian Å, with x and y from the aim, and z from the host's top. The line of flight crosses x = y = 0 at z = 1.94.", "cell": [[-10.511, 10.751, 0.0], [-11.147, -10.751, 0.0], [0.0, 0.0, 25.4]], "r²SCAN_gap_on_these_k-points_eV": 2.0, "atoms": ["O 1.55 -2.06 -0.42", "O -1.63 4.05 -0.99", "In -3.59 3.89 -1.18", "Ga 2.72 -3.12 -1.34", "O -3.34 -1.21 -1.79", "Ga 1.17 -1.05 -1.89", "Zn 3.49 0.93 -2.03", "O 3.87 2.77 -2.03", "O 1.61 0.71 -2.21", "O -4.17 2.31 -2.40", "Ga 2.76 4.21 -2.41", "Zn -3.93 0.48 -2.44", "O 1.01 3.72 -2.57", "Ga -0.85 4.08 -2.59", "O 4.83 -0.34 -2.61", "O 2.48 -2.10 -2.88", "Zn -1.98 -1.49 -3.12", "O -0.08 -1.53 -3.20", "O -1.18 2.49 -3.59", "In 0.86 1.99 -3.80", "O -2.99 0.33 -4.20", "O 1.30 -4.28 -4.25", "Ga 1.25 -2.42 -4.32", "Ga 4.36 -0.68 -4.41", "O -2.64 -2.64 -4.57", "Ga -2.61 2.09 -4.69", "O 4.48 1.12 -4.96", "O 2.97 -1.65 -5.27", "O 1.00 0.87 -5.46", "Zn -3.44 -0.96 -5.52", "O 0.93 3.63 -5.54", "O 0.43 -2.19 -6.06", "Zn -1.49 -2.79 -6.11", "O -1.88 1.79 -6.38", "In 1.82 -0.60 -6.68", "In 0.09 2.25 -6.89"]}, "run_times": ["r²SCAN relaxation in VASP, 2 runs (186 atoms): 4,363 to 9,011 s each on 32 vCPUs (AMD EPYC).", "single points of a free atom or molecule in VASP, in several spin states (r²SCAN) (1 atoms): 32 s on 16 vCPUs (AMD EPYC).", "a leg of a r²SCAN trajectory in VASP, 7 runs (187 atoms): 6,620 to 7,666 s each on 32 vCPUs (AMD EPYC).", "single points in VASP (r²SCAN, r²SCAN+rVV10, PBEsol, RPBE), 3 runs (186 to 187 atoms): 1,325 to 2,318 s each on 32 vCPUs (AMD EPYC).", "single points of a free atom or molecule in VASP, in several spin states (r²SCAN, r²SCAN+rVV10, PBEsol, RPBE) (1 atoms): 54 s on 16 vCPUs (AMD EPYC).", "r²SCAN relaxation in VASP, after an impact (187 atoms): 13,156 s on 32 vCPUs (AMD EPYC).", "r²SCAN single point in VASP, with Bader's charges by critic2 (186 atoms): 1,355 s on 32 vCPUs (AMD EPYC)."]}